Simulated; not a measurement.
{"material": "amorphous Si₇₂Al₁₇Y₁₁ oxide", "family": "silicate, aluminate and oxynitride glasses", "design": {"Al": 17, "Mg": 0, "Sr": 0, "La": 0, "Y": 11, "Sc": 0, "Ta": 0, "Ti": 0, "nitrogen": 0}, "nominal_atomic_percent": {"Si": 25.18, "Al": 5.94, "Y": 3.85, "O": 65.03}, "method": "One small cell of this glass, which a learned potential quenched from the melt. r²SCAN in the DFT code relaxed the atoms without spin, in a cell whose volume the potential had set, and HSE06 was run on the result. A gap lies between a cell's highest filled and lowest empty levels at Γ, so tail and defect states count. The formation energy is from the elements' crystals and O₂ and N₂ molecules, with no correction. The quench is many orders of magnitude faster than any real melt's, and the glass has no hydrogen or pores, so a deposited film may be denser or lighter. This composition may crystallise or unmix when it is really melted.", "check_against_measurements": "None of these values has been checked against measurements.", "atoms_in_the_cell": {"Al": 5, "O": 52, "Si": 20, "Y": 3}, "shows_crystalline_order": false, "formation_energy_ev_per_atom": -3.0, "r2scan_gap_ev": 4.587, "hse06_gap_ev": 5.68, "relaxation": {"converged": true, "steps": 11, "energy_change_ev": -0.126, "largest_force_left_ev_per_angstrom": 0.042}, "structure_from_the_learned_potential": {"cubic_cell_side_angstrom": 10.503, "positions_angstrom": {"Al": [[0.879, 3.282, 8.327], [3.427, 6.757, 8.895], [2.956, 7.479, 5.658], [6.904, 5.73, 9.548], [9.409, 3.838, 3.314]], "O": [[9.411, 6.381, 6.215], [6.375, 7.994, 4.101], [2.46, 3.494, 7.689], [7.728, 4.412, 6.952], [7.008, 4.38, 0.283], [7.497, 10.472, 4.575], [3.613, 0.491, 4.262], [8.1, 9.14, 2.454], [3.407, 9.804, 8.56], [3.217, 1.357, 6.582], [5.839, 5.773, 2.721], [5.15, 3.206, 7.01], [6.671, 7.688, 7.049], [9.094, 2.619, 0.167], [7.137, 2.737, 8.783], [5.848, 5.809, 5.472], [3.972, 2.879, 10.358], [0.877, 9.89, 7.726], [1.939, 7.602, 8.507], [10.462, 4.931, 4.237], [9.55, 7.679, 0.961], [10.24, 4.515, 7.929], [2.754, 4.398, 1.721], [10.489, 1.785, 8.241], [7.016, 6.714, 0.544], [9.785, 7.497, 3.779], [3.865, 6.812, 4.211], [0.298, 9.475, 2.324], [1.443, 6.683, 5.192], [3.251, 3.693, 5.176], [7.3, 1.858, 6.321], [0.762, 1.143, 0.971], [5.515, 9.963, 2.702], [1.378, 9.454, 10.307], [5.678, 5.656, 8.365], [1.239, 3.383, 10.209], [6.478, 1.916, 0.637], [8.883, 10.001, 8.441], [4.373, 7.883, 9.912], [4.353, 1.698, 2.121], [4.617, 0.236, 0.018], [8.243, 4.867, 2.516], [3.979, 6.845, 7.043], [3.083, 5.303, 9.737], [5.177, 10.175, 6.232], [9.469, 0.505, 6.122], [8.819, 2.409, 4.171], [6.292, 9.44, 9.132], [2.774, 9.162, 5.825], [0.119, 3.368, 2.164], [2.804, 10.074, 1.963], [8.402, 6.24, 8.752]], "Si": [[10.353, 6.435, 4.888], [9.59, 8.379, 2.396], [4.843, 1.716, 0.582], [8.993, 5.372, 7.445], [10.085, 0.347, 7.676], [6.752, 3.118, 7.232], [5.626, 6.494, 6.954], [1.894, 9.178, 8.764], [7.06, 5.495, 1.673], [0.147, 2.606, 0.772], [3.527, 2.961, 6.597], [1.337, 10.149, 1.268], [4.06, 0.246, 2.77], [3.677, 0.002, 5.814], [2.84, 4.052, 0.169], [6.843, 9.418, 3.454], [8.359, 1.281, 5.19], [5.492, 6.614, 4.093], [4.701, 9.431, 9.54], [7.518, 2.826, 10.342]], "Y": [[6.996, 9.758, 7.027], [8.273, 8.373, 9.911], [2.318, 4.838, 3.736]]}}, "structure_relaxed_by_dft": {"cubic_cell_side_angstrom": 10.503, "positions_angstrom": {"Al": [[0.881, 3.26, 8.302], [3.384, 6.765, 8.918], [2.953, 7.517, 5.68], [6.913, 5.537, 9.541], [9.424, 3.848, 3.34]], "O": [[9.42, 6.405, 6.171], [6.374, 8.062, 4.189], [2.475, 3.484, 7.689], [7.764, 4.401, 6.739], [6.938, 4.299, 0.416], [7.46, 0.037, 4.613], [3.715, 0.61, 4.285], [8.104, 9.175, 2.54], [3.414, 9.761, 8.501], [3.224, 1.341, 6.607], [5.88, 5.844, 2.765], [5.172, 3.178, 6.99], [6.722, 7.684, 7.232], [9.058, 2.565, 0.17], [7.202, 3.062, 8.778], [5.877, 5.893, 5.527], [3.927, 2.852, 10.322], [0.869, 9.881, 7.752], [1.895, 7.592, 8.513], [0.014, 4.934, 4.223], [9.451, 7.782, 0.905], [10.27, 4.471, 7.778], [2.734, 4.35, 1.727], [10.474, 1.772, 8.245], [7.014, 6.626, 0.491], [9.817, 7.468, 3.701], [3.884, 6.825, 4.236], [0.298, 9.479, 2.302], [1.464, 6.693, 5.177], [3.278, 3.68, 5.186], [7.327, 1.823, 6.429], [0.774, 1.131, 0.931], [5.516, 9.981, 2.722], [1.485, 9.437, 10.34], [5.684, 5.569, 8.352], [1.196, 3.389, 10.196], [6.429, 1.781, 0.422], [8.884, 9.984, 8.467], [4.378, 7.868, 9.894], [4.401, 1.728, 2.089], [4.46, 0.169, 0.055], [8.275, 4.912, 2.544], [4.002, 6.903, 7.083], [3.066, 5.295, 9.751], [5.163, 10.101, 6.232], [9.461, 0.477, 6.141], [8.812, 2.454, 4.252], [6.25, 9.535, 9.136], [2.754, 9.204, 5.749], [0.063, 3.315, 2.158], [2.786, 10.129, 2.063], [8.401, 6.066, 8.721]], "Si": [[10.385, 6.445, 4.854], [9.574, 8.418, 2.368], [4.784, 1.668, 0.525], [9.008, 5.322, 7.347], [10.073, 0.325, 7.702], [6.773, 3.174, 7.185], [5.641, 6.527, 7.026], [1.904, 9.173, 8.77], [7.073, 5.498, 1.703], [0.125, 2.583, 0.759], [3.536, 2.938, 6.602], [1.365, 10.155, 1.277], [4.081, 0.301, 2.788], [3.688, 0.014, 5.799], [2.812, 4.035, 0.168], [6.834, 9.47, 3.502], [8.361, 1.302, 5.244], [5.514, 6.668, 4.144], [4.666, 9.417, 9.52], [7.498, 2.808, 10.344]], "Y": [[6.984, 9.784, 7.038], [8.202, 8.276, 9.779], [2.394, 4.876, 3.761]]}}, "run_times": ["a learned potential's quench at 7 K/ps in LAMMPS, 4 melts to a run, 4 runs (398 to 403 atoms): 3,652 to 4,307 s each on 4 vCPUs (AMD EPYC).", "a learned potential's quench of 6 small cells in LAMMPS (80 atoms): 172 s on 4 vCPUs (AMD EPYC).", "r²SCAN relaxation, 6 runs (80 atoms): 24 to 71 s each on 16 vCPUs (Intel Xeon).", "r²SCAN single point, 6 runs (80 atoms): 7 to 17 s each on 16 vCPUs (Intel Xeon).", "HSE06 single point, 6 runs (80 atoms): 23 to 38 s each on 16 vCPUs (Intel Xeon)."]}